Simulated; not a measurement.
{"formula": "Bi4F15", "space_group": "R-3c", "property": "band gap", "method": {"name": "HSE06, without phonons or spin–orbit coupling", "program": "dft", "known_error": "In our tests HSE06 and r²SCAN disagreed on which magnets are half-metals, as on Co₂MnSi and Co₂FeSi, and we have no test of one spin's gap against measurement."}, "notes": ["HSE06 exaggerates a metal's splitting of the spins, and can make a half-metal of one that really has no such gap, or no moments.", "The calculation keeps the crystal's symmetry, so it could miss a gap that needs orbitals or charges to order, or atoms to pair.", "The remaining notes are on the crystal's structure and ground state.", "Without a U, r²SCAN can turn an insulating oxide or halide with moments into a metal.", "r²SCAN can give a metal moments that are too large, or that the real one lacks, and can choose the wrong order."], "caution": "Some of these results are doubtful; see the notes after them.", "structure": {"cell": {"a": 13.17, "c": 11.868}, "sites": [["Bi", "6a", 0, 0, 0.25], ["Bi", "18e", 0.4223, 0, 0.25], ["F", "18e", 0.7249, 0, 0.25], ["F", "36f", 0.0575, 0.4766, 0.633], ["F", "36f", 0.0611, 0.1414, 0.1494]], "relaxed_in": "r²SCAN", "starting_structure": "a guess, made by putting other elements into another crystal's structure, and relaxing or resizing it with learned potentials"}, "values": {"band_gap_eV": 0.0, "gap_of_one_spin_eV": 2.07}, "ground_state": {"method": "r²SCAN", "program": "dft", "energy_above_hull_meV_per_atom": 3, "band_gap_eV": 0.0, "band_gap_with_spin_orbit_eV": 0.0, "magnetic_order": "ferromagnetic", "kind_of_order_is_decided_in_this_method": false}, "notes_on_the_results": {"notes": ["It is a half-metal in HSE06: the majority spin has a gap of 2.07 eV, with the Fermi level about 0.4 eV above the gap's lower edge.", "In r²SCAN it isn't a half-metal.", "HSE06's run for the gap ends with other moments than the ground state's: the net moment per formula unit goes from 0.61 to 1.00 μB.", "The remaining notes are on the crystal's structure and ground state.", "The magnetic order is undecided, since the lowest states are too close to rank with confidence.", "The ground state's Fermi level lies about 0.3 eV below a gap of about 1.0 eV, with 2 holes between them for every 38 atoms.", "By the formula's charges, its Bi has a partly filled s shell, so in the real crystal those ions may split into two valences, and have no moments. In our tests the lowest forms of BaBiO₃, SrBiO₃ and BiO₂ had two Bi sites and no moments."]}, "run_times": {"this_property": ["HSE06 single point with band energies (38 atoms, 28 k-points, bands at 9 k-points, spin-polarised): 2.7 min on 32 vCPUs (AMD EPYC)."]}}